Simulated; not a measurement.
{"material": "F-43m CdTe(110) on R-3c Al₂O₃(01-12)", "family": "junctions of semiconductors and insulators", "design": {"substrate": "Al2O3", "film": "CdTe", "fit": 1}, "method": "One abrupt interface between two stoichiometric slabs in vacuum, at 0 K, with the film strained to the substrate. Indices are on the axes of each space group's standard setting. Each crystal was relaxed beforehand in r²SCAN+rVV10 in VASP. The learned potential PET-MAD ranked its faces and endings, and with D3 chose the arrangement, and but for magnetic metals and some other magnets set the film's thinning and inner displacements and each slab's far face, which DFT holds as they are. r²SCAN+rVV10 in our DFT code (PAW, 480 eV, dipole correction) relaxed up to 6 Å on each side of the interface, and the same atoms of each slab alone, for up to three pairs of endings. The values are those of the pair with the highest work of separation less the cost of its two cuts, which is the potential's less what the bare slabs gain in DFT. Band edges are those of the unstrained bulk crystals in HSE06, plus any spin–orbit shift from r²SCAN in VASP, lined up by the atoms' potentials in each slab's middle, and followed to the interface along any field there.", "check_against_measurements": {"summary": "The valence offsets were compared with published measurements on 103 pairs, whatever face was measured, and the conduction offsets on 40, many of them derived from measured gaps. They were 0.91 and 0.93 eV off (root mean square). Half of the valence offsets were within 0.38 eV, but 19 missed by over 1 eV, and the worst by 3.9 eV. Sorted afterwards, those with a face that is said to be made neutral by a partly filled plane, or with a warning of a field, did no better than predicting no change, and those with a gap of over 6 eV were about 1.2 eV off. The work and the dipole are unchecked. About a fifth of the library was added after this comparison: most of its magnets, ordered alloys and semimetals, every crystal of over 24 atoms, and those with Pr, Nd or a noble gas.", "properties": {"valence offset": {"bar": "missed, with a mean error in a change of 0.92 eV, against a bar of 0.35 and 1.76 for predicting no change", "least_change_taken_as_resolved": "0.95 eV"}, "conduction offset": {"bar": "missed, with a mean error in a change of 0.70 eV, against a bar of 0.35 and 1.42 for predicting no change", "least_change_taken_as_resolved": "0.95 eV"}}}, "known_limit": "Our DFT code often warns that a k-mesh, which is shifted off Γ, lacks the crystal's symmetry. For 107 bulk crystals with that warning, the HSE06 gaps were within 0.1 eV of VASP's. Its effect on the slabs is untested.", "warnings": ["Nothing tests how far the two crystals would react in time, or whether this interface could be grown. Other faces, endings or oxygen contents can give very different values."], "substrate": {"formula": "Al2O3", "space_group": "R-3c", "lattice_lengths_A": [4.749, 4.749, 12.952], "face": "(01-12)", "cells_in_the_ending": 1, "outer_planes_before_relaxing": "O₂, Al₂ at 0.4 Å, O₂ at 1.1 Å, Al₂ at 1.8 Å", "on_the_relaxed_bare_face": "each element's outermost atom lies at a depth of 0.0 Å for O and 0.4 Å for Al", "hse06_gap_eV": 8.2, "r2scan_rvv10_gap_without_spin_orbit_coupling_eV": 7.18, "spin_orbit_coupling_included": false, "bare_ionisation_energy_eV": 8.26, "bare_electron_affinity_eV": 0.06}, "film": {"formula": "CdTe", "space_group": "F-43m", "lattice_lengths_A": [6.527, 6.527, 6.527], "face": "(110)", "cells_in_the_ending": 1, "outer_planes_before_relaxing": "CdTe, CdTe at 2.3 Å", "on_the_relaxed_bare_face": "each element's outermost atom lies at a depth of 0.0 Å for Te and 0.8 Å for Cd", "note": "The lattice lengths are the unstrained crystal's, and the bare levels the strained film's.", "hse06_gap_eV": 1.29, "r2scan_rvv10_gap_without_spin_orbit_coupling_eV": 1.17, "spin_orbit_coupling_included": true, "bare_ionisation_energy_eV": 5.49, "bare_electron_affinity_eV": 4.2}, "fit": "3 cells of CdTe(110) on 4 of Al₂O₃(01-12), with [1-10] along [2-1-10], in 97.2 Å² and 260 atoms; the film is strained by +4.5% and +2.9% in the plane and −3.2% along its normal", "values": {"valence_offset_eV": 3.09, "conduction_offset_eV": -3.81, "work_of_separation_J_per_m2": 0.54, "shortest_distance_across_A": 2.38, "interface_dipole_eV": 0.32, "alignment": "straddling (type I), with the lower conduction edge in CdTe and the higher valence edge in CdTe"}, "standard_errors": {}, "definitions": {"valence_offset_eV": "The film's valence edge less the substrate's.", "conduction_offset_eV": "The film's conduction edge less the substrate's.", "work_of_separation_J_per_m2": "The energy to part the interface into two relaxed slabs, with the film still strained.", "shortest_distance_across_A": "The shortest distance between an atom of the substrate and one of the film.", "interface_dipole_eV": "How far joining raises the film's levels against the substrate's, from where a common vacuum level puts them."}, "search": ["the learned potential PET-MAD, with D3's dispersion, relaxed 32 placings, and has a work of separation of 0.52 J/m² for this one", "Al₂O₃ ends, before relaxing and in one cell of its face, in O₂, Al₂ at 0.4 Å, O₂ at 1.1 Å, Al₂ at 1.8 Å", "CdTe ends, before relaxing and in one cell of its face, in CdTe, CdTe at 2.3 Å"], "other_endings": [], "bonding": "shortest distance across 2.38 Å (Cd–O, the film's atom first); contacts within 1.17 times their covalent radii and 0.7 Å of both atoms' shortest: Cd–O 3.1 per nm² at 2.38–2.43 Å, Te–Al 3.1 per nm² at 2.85–2.92 Å", "structure": {"cell_A": [[4.749, 0.0, 0.0], [0.0, 20.458, 0.0], [0.0, 0.0, 51.84]], "symbols": "O O Al Al O O Al Al O O O O Al Al O O Al Al O O O O Al Al O O Al Al O O O O Al Al O O Al Al O O O O Al Al O O Al Al O O O O Al Al O O Al Al O O O O Al Al O O Al Al O O O O Al Al O O Al Al O O O O Al Al O O Al Al O O O O Al Al O O Al Al O O O O Al Al O O Al Al O O O O Al Al O O Al Al O O O O Al Al O O Al Al O O O O Al Al O O Al Al O O O O Al Al O O Al Al O O O O Al Al O O Al Al O O O O Al Al O O Al Al O O O O Al Al O O Al Al O O O O Al Al O O Al Al O O O O Al Al O O Al Al O O Cd Te Cd Te Cd Te Cd Te Cd Te Cd Te Cd Te Cd Te Cd Te Cd Te Cd Te Cd Te Cd Te Cd Te Cd Te Cd Te Cd Te Cd Te Cd Te Cd Te Cd Te Cd Te Cd Te Cd Te Cd Te Cd Te Cd Te Cd Te Cd Te Cd Te", "substrate_atoms": 200, "positions_from_the_learned_potential_A": [[3.14, 1.02, 6.75], [3.98, 3.57, 6.75], [4.61, 0.12, 7.16], [2.51, 2.68, 7.16], [1.44, 4.15, 7.66], [0.93, 1.6, 7.66], [2.36, 0.47, 8.44], [0.02, 3.03, 8.44], [4.01, 4.85, 8.89], [3.11, 2.29, 8.89], [0.74, 3.12, 10.17], [1.64, 0.56, 10.17], [2.38, 2.35, 10.55], [4.75, 4.91, 10.55], [3.83, 1.23, 11.26], [3.29, 3.79, 11.26], [0.0, 2.68, 11.97], [2.37, 0.12, 11.97], [1.65, 1.91, 12.32], [0.73, 4.47, 12.32], [3.1, 0.21, 13.67], [4.02, 2.76, 13.67], [4.75, 4.55, 14.02], [2.37, 2.0, 14.02], [1.45, 3.44, 14.73], [0.92, 0.88, 14.73], [2.37, 4.88, 15.44], [0.0, 2.32, 15.44], [4.02, 4.11, 15.79], [3.1, 1.56, 15.79], [0.73, 2.41, 17.14], [1.65, 4.97, 17.14], [2.37, 1.64, 17.5], [4.75, 4.2, 17.5], [3.82, 0.53, 18.18], [3.29, 3.09, 18.19], [4.74, 1.97, 18.9], [2.37, 4.53, 18.92], [1.63, 1.2, 19.28], [0.72, 3.76, 19.29], [3.08, 4.61, 20.61], [3.99, 2.02, 20.55], [4.73, 3.86, 21.02], [2.34, 1.31, 20.99], [1.4, 2.71, 21.75], [0.89, 0.16, 21.77], [2.42, 4.16, 22.44], [4.6, 1.64, 22.27], [3.96, 3.29, 22.68], [3.11, 0.75, 22.7], [3.14, 6.13, 6.75], [3.98, 8.69, 6.75], [4.61, 5.24, 7.16], [2.51, 7.79, 7.16], [1.44, 9.27, 7.66], [0.93, 6.71, 7.66], [2.36, 5.59, 8.44], [0.02, 8.15, 8.44], [4.01, 9.96, 8.89], [3.11, 7.41, 8.89], [0.74, 8.23, 10.17], [1.64, 5.68, 10.17], [2.38, 7.46, 10.55], [4.75, 10.02, 10.55], [3.83, 6.35, 11.26], [3.29, 8.91, 11.26], [0.0, 7.79, 11.97], [2.37, 5.23, 11.97], [1.65, 7.02, 12.32], [0.73, 9.58, 12.32], [3.1, 5.32, 13.67], [4.02, 7.88, 13.67], [4.75, 9.67, 14.02], [2.37, 7.11, 14.02], [1.45, 8.55, 14.73], [0.92, 6.0, 14.73], [2.37, 10.0, 15.44], [0.0, 7.44, 15.44], [4.02, 9.23, 15.79], [3.1, 6.67, 15.79], [0.73, 7.53, 17.14], [1.65, 10.08, 17.14], [2.37, 6.76, 17.5], [4.75, 9.32, 17.5], [3.83, 5.64, 18.19], [3.3, 8.2, 18.18], [0.0, 7.08, 18.89], [2.38, 9.64, 18.89], [1.64, 6.32, 19.28], [0.74, 8.86, 19.28], [3.13, 9.69, 20.54], [4.02, 7.13, 20.56], [0.02, 8.97, 20.98], [2.37, 6.37, 21.0], [1.47, 7.82, 21.78], [0.94, 5.3, 21.77], [2.5, 9.3, 22.28], [4.66, 6.78, 22.26], [4.0, 8.43, 22.68], [3.21, 5.87, 22.78], [3.14, 11.25, 6.75], [3.98, 13.8, 6.75], [4.61, 10.35, 7.16], [2.51, 12.91, 7.16], [1.44, 14.38, 7.66], [0.93, 11.83, 7.66], [2.36, 10.7, 8.44], [0.02, 13.26, 8.44], [4.01, 15.08, 8.89], [3.11, 12.52, 8.89], [0.74, 13.35, 10.17], [1.64, 10.79, 10.17], [2.38, 12.58, 10.55], [4.75, 15.13, 10.55], [3.83, 11.46, 11.26], [3.29, 14.02, 11.26], [0.0, 12.9, 11.97], [2.37, 10.35, 11.97], [1.65, 12.14, 12.32], [0.73, 14.69, 12.32], [3.1, 10.43, 13.67], [4.02, 12.99, 13.67], [4.75, 14.78, 14.02], [2.37, 12.22, 14.02], [1.45, 13.67, 14.73], [0.92, 11.11, 14.73], [2.37, 15.11, 15.44], [0.0, 12.55, 15.44], [4.02, 14.34, 15.79], [3.1, 11.79, 15.79], [0.73, 12.64, 17.14], [1.65, 15.2, 17.14], [2.37, 11.87, 17.5], [4.75, 14.43, 17.5], [3.84, 10.76, 18.19], [3.3, 13.32, 18.19], [0.01, 12.2, 18.91], [2.38, 14.76, 18.91], [1.66, 11.44, 19.29], [0.74, 13.99, 19.29], [3.13, 14.8, 20.58], [4.04, 12.29, 20.61], [0.03, 14.05, 21.01], [2.39, 11.52, 21.01], [1.44, 12.96, 21.8], [0.96, 10.37, 21.7], [2.49, 14.45, 22.29], [4.7, 11.81, 22.41], [3.91, 13.5, 22.84], [3.15, 10.96, 22.65], [3.14, 16.36, 6.75], [3.98, 18.92, 6.75], [4.61, 15.47, 7.16], [2.51, 18.02, 7.16], [1.44, 19.5, 7.66], [0.93, 16.94, 7.66], [2.36, 15.82, 8.44], [0.02, 18.38, 8.44], [4.01, 20.19, 8.89], [3.11, 17.64, 8.89], [0.74, 18.46, 10.17], [1.64, 15.91, 10.17], [2.38, 17.69, 10.55], [4.75, 20.25, 10.55], [3.83, 16.58, 11.26], [3.29, 19.13, 11.26], [0.0, 18.02, 11.97], [2.37, 15.46, 11.97], [1.65, 17.25, 12.32], [0.73, 19.81, 12.32], [3.1, 15.55, 13.67], [4.02, 18.11, 13.67], [4.75, 19.9, 14.02], [2.37, 17.34, 14.02], [1.45, 18.78, 14.73], [0.92, 16.22, 14.73], [2.37, 20.22, 15.44], [0.0, 17.67, 15.44], [4.02, 19.46, 15.79], [3.1, 16.9, 15.79], [0.73, 17.75, 17.14], [1.65, 20.31, 17.14], [2.37, 16.99, 17.5], [4.75, 19.54, 17.5], [3.83, 15.87, 18.2], [3.29, 18.43, 18.19], [0.0, 17.31, 18.92], [2.37, 19.87, 18.89], [1.65, 16.54, 19.3], [0.72, 19.11, 19.28], [3.09, 19.94, 20.55], [4.03, 17.39, 20.6], [4.73, 19.17, 20.99], [2.38, 16.65, 21.02], [1.42, 18.09, 21.72], [0.93, 15.48, 21.79], [2.43, 19.56, 22.24], [4.68, 16.97, 22.43], [3.91, 18.69, 22.72], [3.15, 16.1, 22.7], [1.14, 8.82, 44.33], [3.51, 7.55, 45.09], [3.51, 12.73, 42.8], [1.14, 11.1, 42.72], [1.14, 9.29, 40.51], [3.51, 7.66, 40.51], [3.51, 5.88, 38.28], [1.14, 11.07, 38.28], [1.14, 9.29, 36.04], [3.51, 7.66, 36.04], [3.51, 12.7, 33.81], [1.14, 11.07, 33.81], [1.14, 9.29, 31.57], [3.51, 7.66, 31.57], [3.51, 12.7, 29.34], [1.14, 11.07, 29.34], [1.06, 9.32, 27.08], [3.46, 7.71, 27.08], [3.35, 12.73, 25.04], [0.98, 11.27, 25.01], [1.14, 2.0, 44.33], [3.51, 0.73, 45.09], [3.51, 5.91, 42.8], [1.14, 4.28, 42.72], [1.14, 2.47, 40.51], [3.51, 0.84, 40.51], [3.51, 19.52, 38.28], [1.14, 4.25, 38.28], [1.14, 2.47, 36.04], [3.51, 0.84, 36.04], [3.51, 5.88, 33.81], [1.14, 4.25, 33.81], [1.14, 2.47, 31.57], [3.51, 0.84, 31.57], [3.51, 5.88, 29.34], [1.14, 4.25, 29.34], [1.19, 2.36, 27.15], [3.55, 0.73, 27.01], [3.58, 5.69, 25.14], [1.24, 4.2, 25.0], [1.14, 15.64, 44.33], [3.51, 14.37, 45.09], [3.51, 19.55, 42.8], [1.14, 17.92, 42.72], [1.14, 16.11, 40.51], [3.51, 14.48, 40.51], [3.51, 12.7, 38.28], [1.14, 17.89, 38.28], [1.14, 16.11, 36.04], [3.51, 14.48, 36.04], [3.51, 19.52, 33.81], [1.14, 17.89, 33.81], [1.14, 16.11, 31.57], [3.51, 14.48, 31.57], [3.51, 19.52, 29.34], [1.14, 17.89, 29.34], [1.13, 16.01, 27.27], [3.49, 14.51, 27.18], [3.64, 19.05, 25.12], [1.2, 17.55, 24.95]], "relaxed_positions_A": [[3.14, 1.02, 6.75], [3.98, 3.57, 6.75], [4.61, 0.12, 7.16], [2.51, 2.68, 7.16], [1.44, 4.15, 7.66], [0.93, 1.6, 7.66], [2.36, 0.47, 8.44], [0.02, 3.03, 8.44], [4.01, 4.85, 8.89], [3.11, 2.29, 8.89], [0.74, 3.12, 10.17], [1.64, 0.56, 10.17], [2.38, 2.35, 10.55], [4.75, 4.91, 10.55], [3.83, 1.23, 11.26], [3.29, 3.79, 11.26], [0.0, 2.68, 11.97], [2.37, 0.12, 11.97], [1.65, 1.91, 12.32], [0.73, 4.47, 12.32], [3.1, 0.21, 13.67], [4.02, 2.76, 13.67], [4.75, 4.55, 14.02], [2.37, 2.0, 14.02], [1.45, 3.44, 14.73], [0.92, 0.88, 14.73], [2.37, 4.88, 15.44], [0.0, 2.32, 15.44], [4.02, 4.11, 15.79], [3.1, 1.56, 15.79], [0.73, 2.41, 17.14], [1.65, 4.97, 17.14], [2.37, 1.64, 17.5], [4.75, 4.2, 17.5], [3.82, 0.53, 18.19], [3.29, 3.09, 18.19], [4.74, 1.97, 18.9], [2.37, 4.53, 18.92], [1.63, 1.2, 19.28], [0.72, 3.76, 19.3], [3.08, 4.61, 20.61], [3.99, 2.02, 20.56], [4.73, 3.85, 21.02], [2.33, 1.3, 20.99], [1.41, 2.71, 21.75], [0.89, 0.16, 21.77], [2.42, 4.16, 22.43], [4.59, 1.64, 22.29], [3.95, 3.3, 22.68], [3.11, 0.74, 22.71], [3.14, 6.13, 6.75], [3.98, 8.69, 6.75], [4.61, 5.24, 7.16], [2.51, 7.79, 7.16], [1.44, 9.27, 7.66], [0.93, 6.71, 7.66], [2.36, 5.59, 8.44], [0.02, 8.15, 8.44], [4.01, 9.96, 8.89], [3.11, 7.41, 8.89], [0.74, 8.23, 10.17], [1.64, 5.68, 10.17], [2.38, 7.46, 10.55], [4.75, 10.02, 10.55], [3.83, 6.35, 11.26], [3.29, 8.91, 11.26], [0.0, 7.79, 11.97], [2.37, 5.23, 11.97], [1.65, 7.02, 12.32], [0.73, 9.58, 12.32], [3.1, 5.32, 13.67], [4.02, 7.88, 13.67], [4.75, 9.67, 14.02], [2.37, 7.11, 14.02], [1.45, 8.55, 14.73], [0.92, 6.0, 14.73], [2.37, 10.0, 15.44], [0.0, 7.44, 15.44], [4.02, 9.23, 15.79], [3.1, 6.67, 15.79], [0.73, 7.53, 17.14], [1.65, 10.08, 17.14], [2.37, 6.76, 17.5], [4.75, 9.32, 17.5], [3.83, 5.64, 18.19], [3.3, 8.2, 18.19], [0.0, 7.08, 18.89], [2.38, 9.64, 18.9], [1.64, 6.31, 19.29], [0.74, 8.86, 19.28], [3.13, 9.69, 20.55], [4.02, 7.13, 20.57], [0.02, 8.97, 20.99], [2.37, 6.37, 21.0], [1.47, 7.82, 21.78], [0.94, 5.29, 21.77], [2.51, 9.31, 22.29], [4.66, 6.78, 22.27], [4.0, 8.43, 22.69], [3.2, 5.87, 22.79], [3.14, 11.25, 6.75], [3.98, 13.8, 6.75], [4.61, 10.35, 7.16], [2.51, 12.91, 7.16], [1.44, 14.38, 7.66], [0.93, 11.83, 7.66], [2.36, 10.7, 8.44], [0.02, 13.26, 8.44], [4.01, 15.08, 8.89], [3.11, 12.52, 8.89], [0.74, 13.35, 10.17], [1.64, 10.79, 10.17], [2.38, 12.58, 10.55], [4.75, 15.13, 10.55], [3.83, 11.46, 11.26], [3.29, 14.02, 11.26], [0.0, 12.9, 11.97], [2.37, 10.35, 11.97], [1.65, 12.14, 12.32], [0.73, 14.69, 12.32], [3.1, 10.43, 13.67], [4.02, 12.99, 13.67], [4.75, 14.78, 14.02], [2.37, 12.22, 14.02], [1.45, 13.67, 14.73], [0.92, 11.11, 14.73], [2.37, 15.11, 15.44], [0.0, 12.55, 15.44], [4.02, 14.34, 15.79], [3.1, 11.79, 15.79], [0.73, 12.64, 17.14], [1.65, 15.2, 17.14], [2.37, 11.87, 17.5], [4.75, 14.43, 17.5], [3.84, 10.76, 18.19], [3.3, 13.31, 18.2], [0.01, 12.2, 18.91], [2.38, 14.76, 18.91], [1.66, 11.44, 19.29], [0.74, 13.99, 19.29], [3.13, 14.79, 20.58], [4.04, 12.28, 20.61], [0.03, 14.05, 21.01], [2.39, 11.52, 21.01], [1.44, 12.96, 21.8], [0.96, 10.38, 21.7], [2.49, 14.45, 22.3], [4.7, 11.81, 22.39], [3.92, 13.5, 22.84], [3.16, 10.97, 22.66], [3.14, 16.36, 6.75], [3.98, 18.92, 6.75], [4.61, 15.47, 7.16], [2.51, 18.02, 7.16], [1.44, 19.5, 7.66], [0.93, 16.94, 7.66], [2.36, 15.82, 8.44], [0.02, 18.38, 8.44], [4.01, 20.19, 8.89], [3.11, 17.64, 8.89], [0.74, 18.46, 10.17], [1.64, 15.91, 10.17], [2.38, 17.69, 10.55], [4.75, 20.25, 10.55], [3.83, 16.58, 11.26], [3.29, 19.13, 11.26], [0.0, 18.02, 11.97], [2.37, 15.46, 11.97], [1.65, 17.25, 12.32], [0.73, 19.81, 12.32], [3.1, 15.55, 13.67], [4.02, 18.11, 13.67], [4.75, 19.9, 14.02], [2.37, 17.34, 14.02], [1.45, 18.78, 14.73], [0.92, 16.22, 14.73], [2.37, 20.22, 15.44], [0.0, 17.67, 15.44], [4.02, 19.46, 15.79], [3.1, 16.9, 15.79], [0.73, 17.75, 17.14], [1.65, 20.31, 17.14], [2.37, 16.99, 17.5], [4.75, 19.54, 17.5], [3.83, 15.87, 18.2], [3.29, 18.43, 18.19], [0.0, 17.31, 18.92], [2.37, 19.87, 18.89], [1.65, 16.54, 19.3], [0.72, 19.1, 19.28], [3.09, 19.93, 20.56], [4.02, 17.38, 20.6], [4.73, 19.17, 20.99], [2.38, 16.64, 21.02], [1.42, 18.08, 21.73], [0.93, 15.49, 21.79], [2.43, 19.56, 22.25], [4.67, 16.98, 22.42], [3.92, 18.69, 22.72], [3.15, 16.1, 22.7], [1.15, 8.82, 44.34], [3.52, 7.55, 45.1], [3.52, 12.73, 42.81], [1.14, 11.11, 42.73], [1.14, 9.3, 40.52], [3.52, 7.66, 40.52], [3.52, 5.89, 38.29], [1.14, 11.07, 38.29], [1.14, 9.3, 36.05], [3.52, 7.66, 36.05], [3.52, 12.71, 33.82], [1.14, 11.07, 33.82], [1.14, 9.3, 31.58], [3.52, 7.66, 31.58], [3.52, 12.71, 29.35], [1.14, 11.07, 29.35], [1.07, 9.32, 27.1], [3.47, 7.71, 27.08], [3.35, 12.71, 25.03], [0.98, 11.25, 25.02], [1.15, 2.0, 44.34], [3.52, 0.73, 45.1], [3.52, 5.91, 42.81], [1.14, 4.29, 42.73], [1.14, 2.48, 40.52], [3.52, 0.84, 40.52], [3.52, 19.53, 38.29], [1.14, 4.25, 38.29], [1.14, 2.48, 36.05], [3.52, 0.84, 36.05], [3.52, 5.89, 33.82], [1.14, 4.25, 33.82], [1.14, 2.48, 31.58], [3.52, 0.84, 31.58], [3.52, 5.89, 29.35], [1.14, 4.25, 29.35], [1.19, 2.37, 27.16], [3.56, 0.74, 27.01], [3.57, 5.69, 25.13], [1.24, 4.2, 25.02], [1.15, 15.64, 44.34], [3.52, 14.37, 45.1], [3.52, 19.55, 42.81], [1.14, 17.92, 42.73], [1.14, 16.12, 40.52], [3.52, 14.48, 40.52], [3.52, 12.71, 38.29], [1.14, 17.89, 38.29], [1.14, 16.12, 36.05], [3.52, 14.48, 36.05], [3.52, 19.53, 33.82], [1.14, 17.89, 33.82], [1.14, 16.12, 31.58], [3.52, 14.48, 31.58], [3.52, 19.53, 29.35], [1.14, 17.89, 29.35], [1.12, 16.02, 27.27], [3.5, 14.51, 27.18], [3.67, 19.09, 25.1], [1.23, 17.58, 24.96]], "largest_force_eV_per_A": 0.052}, "run_times": ["structure search with the learned potential PET-MAD and D3 (260 atoms): 869 s on 16 vCPUs (AMD EPYC).", "r²SCAN+rVV10 potentials and edges of a bulk crystal in our DFT code, 2 runs (2 to 10 atoms): 4 to 8 s each on 16 vCPUs (AMD EPYC).", "HSE06 band edges of a bulk crystal in our DFT code, 2 runs (2 to 10 atoms): 9 to 20 s each on 16 vCPUs (AMD EPYC, Intel Xeon).", "r²SCAN+rVV10 relaxation of a slab in our DFT code, 3 runs (60 to 260 atoms): 58 to 746 s each on 16 vCPUs (AMD EPYC).", "r²SCAN+rVV10 single point of a slab in our DFT code (260 atoms): 314 s on 60 vCPUs (AMD EPYC).", "r²SCAN+rVV10 single point of a slab in our DFT code, 2 runs (60 to 200 atoms): 114 to 145 s each on 16 vCPUs (AMD EPYC)."]}